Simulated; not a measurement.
{"reaction": "Mo(CH3O)Cl4 + CH3OH → Mo(CH3O)2Cl3 + HCl", "what": "Protolysis in the gas: the CH3O of CH3OH takes the place of Cl on Mo, and that leaves with its H.", "about": "One reaction of two uncharged molecules in the gas. The first is a precursor for atomic layer or chemical vapour deposition, a fragment of one or the product of its earlier exchanges, and the other a co-reactant, etchant, by-product or radical that it may meet. Such reactions run where doses overlap, and are only analogues of those on a surface. The reaction was listed by rule, so the same pair may react faster in another way, and its molecules may never have been made. Each is taken as a monomer, though some, such as BH3 and many of Al's, dimerise. Formulas show which atoms are joined, and no multiple bonds.", "method": {"program": "PySCF 2.15.1, in Gaussian basis sets with density fitting. Elements beyond Kr have scalar-relativistic core potentials, and lighter ones no relativity.", "search": "The learned potential OrbMol-v2 searched each molecule's shapes, conformers and spins. It sought the path from random guesses with the bonds half made, and by drawing the free molecules together, and followed each saddle down on both sides. Isomers of one complex are taken to interconvert freely.", "structures": "The lowest few forms of each molecule and the lowest path's saddles were relaxed in ωB97X-D3(BJ), in def2-TZVP with def2-SVP on C and H. So were that path's intermediates, and the reactants' complex and the deepest one where the potential binds them by over 34 kJ/mol, in one whole spin. That functional also gave the harmonic vibrations (by finite differences), the dipoles, the Mayer bond orders and the Hirshfeld charges, whose free atoms are spherical, spin-restricted Hartree–Fock ones.", "energies": "Single points on those structures in def2-TZVPD, with no counterpoise correction. ωB97M-V is the main method, and each molecule has the spin that is lowest in it. Open shells are unrestricted, and so is a singlet saddle, pair's complex or molecule with a partly filled d shell, where ωB97X-D3(BJ) finds that lower. Those states were tested for stability only in that functional, from which the others start. The d⁰ molecules of Cr, Ru and Os were tested too, unless a doubt says otherwise, but are taken as open shells only where all four functionals prefer that by 8 kJ/mol or more, since exact exchange favours it. Other singlet molecules are restricted and untested. r²SCAN has no exact exchange, and usually puts barriers too low. Spin–orbit coupling is left out, but for the levels of free O, OH and halogen atoms, which are from separate first-order PBE0 runs in our DFT code.", "thermal_terms": "Ideal gases at 1 bar, of rigid rotors with unscaled harmonic vibrations, each in one conformer. The entropy of modes under about 100 cm⁻¹ is damped by Grimme's formula. All the methods share these terms.", "rates": "Transition-state theory from the free reactants over each saddle, with Eckart's tunnelling. That is in series with their meeting, as hard spheres 5 Å across, and with the products' parting, by detailed balance with such a meeting (or for a single product, with its falling apart at kT/h). They're forward rates, in the limit of high pressure, with any complex in a steady state. An error of 10 kJ/mol changes one eightfold at 300 °C. The shared entropies' error can be tenfold too, and isn't in the spread."}, "known_errors": ["Against measurements on small molecules, ωB97M-V missed three of our five marks. Its reaction enthalpies are off by 7 kJ/mol on average (8%) in 27 cases with no transition metal, which passed, and by 20 (24%) in 14 with one, which missed. Its 16 rates of abstraction are off threefold on average, which passed. Its 12 other rates are off twentyfold, and their changes between like cases by 106%, which missed. The worst are its only two of transition metals: Ti(NMe2)4 with NH3 is ten million times too slow, for no known reason, and Fe(CO)4 with H2, which changes spin, 20,000 times too fast. Its 20 activation energies are off by 7 kJ/mol (42%), which missed. In that order CCSD(T), which lacks that Ti case, is off by 6%, 16%, elevenfold, eightfold and 21%. Four more cases have no calculated rate. Nearly all the rates are of silanes and germanes, and none is of Mo, W, Ru, Rh or Ir, nor of an exchange between centres, a silylation, an addition to an oxo or a transfer of O.", "In 47 random cases with a rate, most of them small, a separate search from other random starts gave one over ten times higher in 1 (2%), by 300,000 times, and over ten times lower in 2.", "DFT refines only the potential's lowest saddle for a stage, unless that fails. "], "molecules": {"Mo(CH3O)Cl4": {"spin": "doublet", "reacting_bonds": ["Mo–Cl 2.29 Å, order 1.07"], "charges_e": ["Mo +0.72"], "dipole_D": 4.65, "symmetry_number": 1}, "CH3OH": {"spin": "singlet", "reacting_bonds": ["H–O 0.96 Å, order 0.98"], "dipole_D": 1.78, "symmetry_number": 1}, "Mo(CH3O)2Cl3": {"spin": "doublet", "reacting_bonds": ["Mo–O 1.80 Å, order 1.11"], "charges_e": ["Mo +0.78"], "dipole_D": 4.25, "symmetry_number": 1}, "HCl": {"spin": "singlet", "reacting_bonds": ["H–Cl 1.28 Å, order 0.99"], "dipole_D": 1.26, "symmetry_number": 1}}, "reaction_enthalpy_at_298_K_kJ_mol": {"ωB97M-V": -28.1, "PW6B95-D3(BJ)": -22.4, "PBE0-D3(BJ)": -21.5, "r²SCAN-D4": -27.8, "range": "6.6 kJ/mol, 26% of their mean size", "signs": "agree"}, "of_which_zero_point_kJ_mol": -8.8, "reaction_entropy_at_298_K_J_mol_K": -28.0, "ωB97M-V_reaction_free_energy_at_1_bar_kJ_mol": {"100 °C": -17.5, "200 °C": -14.6, "300 °C": -11.8, "400 °C": -9.1}, "paths": [{"whole_spin": "doublet", "tries": 176, "path": "The lowest found. A lower one may exist.", "stages": [{"saddle_between": "the reactants' complex and the products' complex, by descents on the potential, whose saddle is like this one", "imaginary_mode_cm-1": "653i", "enthalpy_over_the_free_reactants_at_298_K_kJ_mol": {"ωB97M-V": -15.8, "PW6B95-D3(BJ)": -11.1, "PBE0-D3(BJ)": -16.9, "r²SCAN-D4": -29.2, "range": "18.1 kJ/mol, 99% of their mean size", "signs": "agree"}, "of_which_zero_point_kJ_mol": -7.0, "entropy_at_298_K_J_mol_K": -181.5, "parting": ["Mo–Cl 2.69 Å, order 0.49", "H–O 1.40 Å, order 0.22"], "forming": ["Mo–O 1.94 Å, order 0.76", "H–Cl 1.42 Å, order 0.68"], "charge_on_the_first_reactants_atoms_e": -0.04, "spin_on_them": 0.99, "structure_Å": "Mo 0.00 0.00 0.00; C -1.66 2.55 -0.01; H -1.78 2.51 -1.10; H -2.62 2.70 0.50; H -0.94 3.33 0.27; O -1.15 1.29 0.41; Cl 0.85 -0.22 2.12; Cl -0.67 0.27 -2.24; Cl -1.14 -1.92 0.15; Cl 1.77 1.99 -0.38; C 1.92 -1.51 -1.86; H 1.26 -2.39 -1.80; H 1.71 -0.96 -2.79; H 2.97 -1.82 -1.82; O 1.67 -0.66 -0.74; H 2.13 0.66 -0.72"}], "lowest_complexes_found": [{"what": "the reactants' complex", "enthalpy_over_the_free_reactants_at_298_K_kJ_mol": {"ωB97M-V": -84.6, "PW6B95-D3(BJ)": -77.3, "PBE0-D3(BJ)": -75.9, "r²SCAN-D4": -79.7, "range": "8.7 kJ/mol, 11% of their mean size", "signs": "agree"}, "entropy_at_298_K_J_mol_K": -172.3, "parting": ["Mo–Cl 2.34 Å, order 0.96", "H–O 0.97 Å, order 0.92"], "forming": ["Mo–O 2.22 Å, order 0.39", "H–Cl 2.39 Å, order 0.04"], "charge_on_the_first_reactants_atoms_e": -0.19, "spin_on_them": 1.0}]}], "rates": {"°C": [100, 200, 300, 400], "log10_rate_constant_cm3_per_molecule_and_s": {"ωB97M-V": [-13.7, -14.0, -14.1, -14.2], "PW6B95-D3(BJ)": [-14.3, -14.5, -14.5, -14.5], "PBE0-D3(BJ)": [-13.5, -13.8, -14.0, -14.1], "r²SCAN-D4": [-11.8, -12.5, -12.9, -13.1], "range": [2.5, 2.0, 1.6, 1.4]}, "ωB97M-V_log10_chance_per_collision": [-4.3, -4.6, -4.8, -4.9], "ωB97M-V_limited_at_300_°C_by": "a saddle", "ωB97M-V_tunnelling_factor_at_the_highest_saddle": [1.0, 1.0, 1.0, 1.0]}, "doubts": ["Some of these results are doubtful; see the notes after them."], "notes_on_the_results": {"doubts": ["Its highest saddle lies below the free reactants in electronic energy, where transition-state theory overstates the rate. No barrier was sought on the way into the complex before it."]}, "run_times": ["search over shapes, conformers and spins, with the learned potential OrbMol-v2, 4 runs (2 to 14 atoms): 10 to 62 s each on 4 vCPUs (AMD EPYC).", "ωB97X-D3(BJ) relaxations and vibrations, and single points in four functionals, in PySCF, 2 runs (10 to 14 atoms): 2,226 to 3,203 s each on 8 vCPUs (AMD EPYC).", "ωB97X-D3(BJ) relaxations and vibrations, and single points in four functionals, in PySCF, 2 runs (2 to 6 atoms): 8 to 31 s each on 4 vCPUs (AMD EPYC).", "search for a reaction's path, with the learned potential OrbMol-v2, 2 runs (16 atoms): 368 to 379 s each on 16 vCPUs (Intel Xeon).", "ωB97X-D3(BJ) saddle search and vibrations, and single points in four functionals, in PySCF (16 atoms): 2,313 s on 16 vCPUs (AMD EPYC).", "ωB97X-D3(BJ) relaxation of a complex, its vibrations, and single points in four functionals, in PySCF (16 atoms): 3,380 s on 16 vCPUs (AMD EPYC)."]}